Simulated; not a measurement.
{"material": "amorphous Mg₄₈Al₂₇Si₁₅Ti₁₀ oxide", "family": "silicate, aluminate and oxynitride glasses", "design": {"Al": 27, "Mg": 48, "Sr": 0, "La": 0, "Y": 0, "Sc": 0, "Ta": 0, "Ti": 10, "nitrogen": 0}, "nominal_atomic_percent": {"Mg": 20.13, "Al": 11.32, "Si": 6.29, "Ti": 4.19, "O": 58.07}, "method": "One small cell of this glass, which a learned potential quenched from the melt. r²SCAN in the DFT code relaxed the atoms without spin, in a cell whose volume the potential had set, and HSE06 was run on the result. A gap lies between a cell's highest filled and lowest empty levels at Γ, so tail and defect states count. The formation energy is from the elements' crystals and O₂ and N₂ molecules, with no correction. The quench is many orders of magnitude faster than any real melt's, and the glass has no hydrogen or pores, so a deposited film may be denser or lighter. This composition may crystallise or unmix when it is really melted.", "check_against_measurements": "None of these values has been checked against measurements.", "atoms_in_the_cell": {"Al": 8, "Mg": 16, "O": 46, "Si": 5, "Ti": 4}, "shows_crystalline_order": false, "formation_energy_ev_per_atom": -2.974, "r2scan_gap_ev": 3.385, "hse06_gap_ev": 4.765, "relaxation": {"converged": true, "steps": 8, "energy_change_ev": -0.128, "largest_force_left_ev_per_angstrom": 0.032}, "structure_from_the_learned_potential": {"cubic_cell_side_angstrom": 9.786, "positions_angstrom": {"Al": [[9.126, 4.004, 8.398], [4.634, 1.513, 5.265], [1.944, 1.919, 5.831], [9.529, 6.076, 0.685], [2.041, 0.275, 3.215], [9.272, 2.452, 2.819], [0.185, 6.664, 7.436], [4.649, 7.094, 1.274]], "Mg": [[1.672, 8.768, 5.72], [1.738, 8.233, 0.424], [7.703, 5.513, 3.22], [9.517, 0.644, 7.85], [4.584, 0.084, 0.883], [7.179, 7.9, 0.848], [5.278, 7.915, 5.182], [3.216, 1.129, 8.089], [7.878, 2.258, 5.834], [6.663, 9.615, 3.179], [4.615, 6.39, 8.512], [1.553, 1.501, 0.945], [9.323, 7.902, 3.23], [6.62, 4.589, 0.32], [4.688, 3.816, 7.171], [4.879, 4.844, 3.876]], "O": [[1.543, 0.598, 6.979], [0.33, 7.092, 9.124], [1.038, 4.211, 8.76], [8.792, 5.368, 7.226], [8.329, 9.288, 1.844], [0.988, 1.626, 2.79], [8.548, 2.469, 7.842], [1.177, 8.726, 3.856], [6.027, 3.048, 9.068], [6.35, 4.345, 2.298], [6.978, 7.7, 6.527], [2.29, 4.281, 1.336], [4.985, 2.851, 4.104], [8.978, 6.336, 4.603], [7.812, 4.166, 5.224], [3.636, 4.711, 8.726], [1.364, 5.899, 6.35], [5.887, 5.394, 7.282], [8.096, 0.404, 6.522], [3.824, 4.881, 5.581], [7.964, 8.72, 4.354], [6.159, 6.196, 4.484], [4.938, 0.526, 8.74], [3.282, 7.476, 5.545], [5.964, 2.106, 6.517], [7.85, 1.897, 3.758], [3.565, 7.629, 9.774], [2.69, 2.341, 9.487], [7.64, 0.212, 9.253], [2.704, 9.77, 1.591], [9.411, 4.166, 3.129], [5.778, 1.28, 1.875], [9.614, 8.18, 6.57], [5.909, 6.409, 0.233], [5.574, 8.422, 1.91], [5.354, 0.006, 4.719], [3.844, 6.048, 2.466], [0.646, 3.03, 5.529], [1.908, 5.432, 3.955], [0.387, 0.221, 9.768], [8.384, 6.724, 1.833], [8.725, 2.082, 1.171], [8.538, 4.767, 0.073], [1.219, 6.601, 1.68], [2.86, 0.999, 4.597], [3.501, 2.313, 6.564]], "Si": [[2.276, 5.568, 2.346], [2.675, 5.959, 5.406], [8.135, 8.709, 5.935], [2.446, 3.95, 9.469], [8.687, 0.535, 0.674]], "Ti": [[6.317, 2.597, 2.892], [7.142, 5.76, 6.093], [6.446, 1.538, 8.283], [9.702, 4.674, 4.913]]}}, "structure_relaxed_by_dft": {"cubic_cell_side_angstrom": 9.786, "positions_angstrom": {"Al": [[9.105, 4.012, 8.423], [4.645, 1.483, 5.287], [1.941, 1.893, 5.813], [9.504, 6.058, 0.668], [2.065, 0.255, 3.211], [9.292, 2.416, 2.857], [0.19, 6.64, 7.426], [4.611, 7.162, 1.237]], "Mg": [[1.703, 8.771, 5.683], [1.698, 8.235, 0.398], [7.696, 5.508, 3.217], [9.527, 0.665, 7.838], [4.587, 0.19, 0.909], [7.167, 7.926, 0.834], [5.308, 7.922, 5.165], [3.186, 1.147, 8.104], [7.916, 2.247, 5.85], [6.73, 9.652, 3.186], [4.576, 6.37, 8.513], [1.476, 1.507, 0.966], [9.335, 7.89, 3.21], [6.563, 4.605, 0.344], [4.677, 3.793, 7.156], [4.871, 4.861, 3.859]], "O": [[1.562, 0.573, 6.991], [0.286, 7.101, 9.112], [1.0, 4.294, 8.851], [8.796, 5.354, 7.219], [8.337, 9.3, 1.837], [1.028, 1.623, 2.85], [8.555, 2.475, 7.858], [1.194, 8.697, 3.825], [6.006, 3.07, 9.056], [6.327, 4.337, 2.318], [7.03, 7.686, 6.534], [2.342, 4.303, 1.362], [4.971, 2.84, 4.126], [9.02, 6.301, 4.58], [7.797, 4.166, 5.23], [3.624, 4.687, 8.708], [1.397, 5.865, 6.374], [5.864, 5.399, 7.271], [8.142, 0.39, 6.495], [3.836, 4.874, 5.566], [7.981, 8.691, 4.343], [6.171, 6.193, 4.497], [4.91, 0.548, 8.745], [3.303, 7.464, 5.562], [5.974, 2.104, 6.536], [7.84, 1.862, 3.753], [3.505, 7.601, 9.718], [2.613, 2.348, 9.495], [7.622, 0.25, 9.264], [2.707, 9.786, 1.572], [9.373, 4.148, 3.13], [5.836, 1.333, 1.879], [9.663, 8.146, 6.534], [5.873, 6.436, 0.224], [5.555, 8.482, 1.87], [5.411, 0.005, 4.722], [3.835, 6.129, 2.465], [0.608, 2.962, 5.5], [1.923, 5.441, 3.952], [0.392, 0.166, 9.747], [8.363, 6.726, 1.826], [8.887, 2.064, 1.156], [8.468, 4.773, 0.072], [1.195, 6.597, 1.665], [2.879, 0.896, 4.644], [3.496, 2.3, 6.562]], "Si": [[2.281, 5.608, 2.347], [2.686, 5.95, 5.409], [8.185, 8.685, 5.922], [2.432, 3.962, 9.495], [8.702, 0.53, 0.655]], "Ti": [[6.312, 2.613, 2.943], [7.13, 5.765, 6.111], [6.426, 1.564, 8.296], [9.671, 4.661, 4.905]]}}, "run_times": ["a learned potential's quench at 7 K/ps in LAMMPS, 4 melts to a run, 4 runs (396 to 403 atoms): 4,832 to 4,891 s each on 4 vCPUs (AMD EPYC).", "a learned potential's quench of 6 small cells in LAMMPS (81 atoms): 239 s on 4 vCPUs (AMD EPYC).", "r²SCAN relaxation, 6 runs (79 to 83 atoms): 29 to 196 s each on 16 vCPUs (AMD EPYC, Intel Xeon).", "r²SCAN single point, 6 runs (79 to 83 atoms): 8 to 26 s each on 16 vCPUs (AMD EPYC, Intel Xeon).", "HSE06 single point, 6 runs (79 to 83 atoms): 29 to 112 s each on 16 vCPUs (AMD EPYC)."]}